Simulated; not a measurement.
{"formula": "Mg2Ni3In2", "space_group": "R3m", "property": "plasma frequency and Fermi velocity", "method": {"name": "r²SCAN", "program": "The DFT code and BoltzTraP2 26.3.1", "known_error": "In our tests on 28 metals, its plasma frequencies missed the measured ones by 13% in the median and were mostly too high, most of all in the magnets Fe and FeSn, at 1.7 and 2.6 times the measured."}, "notes": ["BoltzTraP2 interpolated the bands from 3818 irreducible k-points. The sums over the Fermi surface are at 300 K, without spin–orbit coupling. The plasma frequency is Drude's, unscreened. All electrons are taken to have one mean free path λ, which isn't calculated. Correlations that make electrons heavier are left out."], "caution": "The crystal's structure or ground state is in some doubt; see the notes after the results.", "structure": {"cell": {"a": 4.319, "c": 20.865}, "sites": [["Mg", "3a", 0, 0, 0], ["Mg", "3a", 0, 0, 0.4899], ["Ni", "3a", 0, 0, 0.1269], ["Ni", "3a", 0, 0, 0.6146], ["Ni", "3a", 0, 0, 0.8713], ["In", "3a", 0, 0, 0.2503], ["In", "3a", 0, 0, 0.7431]], "relaxed_in": "r²SCAN", "starting_structure": "a guess, made by putting other elements into another crystal's structure, and relaxing or resizing it with learned potentials"}, "values": {"plasma_frequency_eV": 4.81, "rms_fermi_velocity_1e5_m_per_s": 6.55, "resistivity_times_mean_free_path_1e-16_ohm_m2": 14.3, "lowest_plasma_frequency_eV": 3.77, "highest_plasma_frequency_eV": 5.26, "resistivity_times_mean_free_path_along_best_axis_1e-16_ohm_m2": 12.0, "resistivity_times_mean_free_path_along_worst_axis_1e-16_ohm_m2": 23.1}, "ground_state": {"method": "r²SCAN", "program": "dft", "energy_above_hull_meV_per_atom": 4, "magnetic_order": "none"}, "notes_on_the_results": {"notes": ["The plasma frequency is 5.26 eV in the ab plane and 3.77 along c, with a root mean square of 4.81. On their own k-mesh, these sums have 0.33 states per eV and atom at the Fermi level.", "The resistivity times λ is 12.0 × 10⁻¹⁶ Ω m² in the ab plane and 23.1 along c, with a harmonic mean of 14.3.", "The remaining notes are on the crystal's structure and ground state.", "Learned potentials relaxed some other structures of this formula and put them higher, and DFT didn't calculate them, so one may still be lower."]}, "run_times": {"this_property": ["r²SCAN single point with band energies, 2 runs (7 atoms, 500 k-points): 20 s (bands at 98 k-points) and 32 s (bands at 213 k-points) on 4 vCPUs (AMD EPYC).", "r²SCAN single point with band energies, 9 runs (7 atoms, 500 k-points): from 11 s (bands at 320 k-points) to 25 s (bands at 1,272 k-points) on 16 vCPUs (AMD EPYC), summing to 2.6 min.", "BoltzTraP2, band interpolation and Boltzmann transport, 4 runs (7 atoms, 5 bands): from 9 s (98 irreducible k-points) to 17 s (1,248 irreducible k-points) on 4 vCPUs (Intel Xeon), summing to 50 s.", "BoltzTraP2, band interpolation and Boltzmann transport (7 atoms, 5 bands, 3,818 irreducible k-points): 63 s on 32 vCPUs (AMD EPYC).", "Together these used 82 vCPU-minutes."]}}